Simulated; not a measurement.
{"material": "perovskite SrTiO₃ with 1 La for Sr and 1 Al for Ti in 8 formula units, with its cations in a quasi-random order, stress-free", "wanted": "its energy against competing phases", "series": ["perovskite SrTiO₃ with n times 1 La for Sr and 1 Al for Ti, with its cations in a quasi-random order, stress-free: the share changes", "perovskite SrTiO₃ with 1 M for Sr and 1 Al for Ti in 8 formula units, with its cations in a quasi-random order, stress-free: M changes", "perovskite SrTiO₃ with 1 La for Sr and 1 M for Ti in 8 formula units, with its cations in a quasi-random order, stress-free: M changes", "perovskite SrTiO₃ with 1 La for Sr in 8 formula units, made neutral, with its cations in a quasi-random order, stress-free: what makes it neutral changes", "perovskite ATiO₃ with 1 La for A and 1 Al for Ti in 8 formula units, with its cations in a quasi-random order, stress-free: A changes"], "method": "Plane-wave PAW DFT in VASP 6.6.1 (a patched build, r10), at 0 K and without spin, in a neutral periodic cell, Sr₇LaTi₇AlO₂₄. It has a cutoff of 600 eV, mostly the GW potentials, a correction for Pulay stress, and 8 k-points, moved a quarter of a step off Γ. Its cations' order is the one in that cell whose pair correlations are nearest to a random alloy's. The learned potential PET-MAD searched for distortions from 34 shaken starts, and PBEsol relaxed its lowest 2 minima and went on from the lowest. Each functional relaxed the atoms and the lattice itself, and went on downhill wherever a vibration at Γ was unstable, alone or with a strain, whose stiffness was taken from the learned potential. So only distortions with this cell's period were tried. Each other phase has its own search and relaxations, in a cell and on a k-mesh of its own. HSE06's energies are for the r²SCAN+rVV10 structures, as PBEsol's on a fine k-mesh plus the hybrid's change from it on a coarse one.", "definitions": "A formula unit is that of the undoped host, SrTiO₃, with its share of any added or missing atoms. Energies have no zero-point or thermal part, and no surfaces. A cell's framework is the bonds of the cations on Ti's sites, up to 1.3 times each one's mean length. The cell counts as its phase while it keeps most of the ideal framework's bonds, gains few others, and keeps roughly its shape, so it may be tilted, distorted, or rebuilt around a dopant. Coordinations are Hoppe's effective ones. Other compounds of these elements, which weren't tried, may lie lower.", "known_errors": ["These energies have no check against measurements for such oxides.", "In four cases, finer k-meshes moved these energies by up to 1.5 meV per formula unit (6% of that difference), and HSE06's by up to 4 meV (1% of that one).", "A doped cell is one arrangement, and not an average over them. So the arrangement, and the cell's shape, can decide the sign of a change, and of a trend with the share.", "The learned potential slightly favours polar forms. Of the first 135 cells that were searched again from another seed, two ended lower, by 1 and 4 meV per formula unit. "], "a_formula_unit_could_split_into": {"perovskite SrTiO₃": 0.875, "perovskite LaAlO₃": 0.125}, "its energy over the compounds into which it could split, in meV per formula unit": {"r²SCAN+rVV10": 25.2, "PBEsol": 18.9, "LDA": 16.4, "HSE06": 28.4, "methods_agree_on_the_sign": "yes"}, "each_phase_in_r²SCAN+rVV10": {"perovskite": {"space_group": "P1", "a_b_c_A": [3.884, 3.884, 3.877], "volume_per_formula_unit_A3": 58.48, "mean_bond_A_and_coordination": {"Sr": [2.726, 11.4], "La": [2.667, 11.0], "Ti": [1.949, 6.0], "Al": [1.93, 6.0]}, "framework's_bonds": {"ideal": 48, "lost": 0, "new": 0}, "largest_shift_from_an_ideal_site_A": 0.28, "HSE06_gap_eV": 3.44}, "perovskite SrTiO₃": {"space_group": "Cc", "a_b_c_A": [3.899, 3.899, 3.894], "volume_per_formula_unit_A3": 59.2, "mean_bond_A_and_coordination": {"Sr": [2.743, 11.7], "Ti": [1.949, 5.9]}, "framework's_bonds": {"ideal": 24, "lost": 0, "new": 0}, "largest_shift_from_an_ideal_site_A": 0.13, "HSE06_gap_eV": 3.49}, "perovskite LaAlO₃": {"space_group": "Imma", "a_b_c_A": [3.784, 3.775, 3.784], "volume_per_formula_unit_A3": 54.04, "mean_bond_A_and_coordination": {"La": [2.65, 11.4], "Al": [1.896, 6.0]}, "framework's_bonds": {"ideal": 24, "lost": 0, "new": 0}, "largest_shift_from_an_ideal_site_A": 0.18, "HSE06_gap_eV": 5.15}}, "run_times": ["a search with the learned potential PET-MAD, 3 runs (20 to 40 atoms): 97 to 215 s each on 16 vCPUs (AMD EPYC, Intel Xeon).", "PBEsol relaxation in VASP, 3 runs (40 atoms): 273 to 974 s each on 32 vCPUs (AMD EPYC, Intel Xeon).", "PBEsol forces on displaced atoms in VASP, 13 runs (40 atoms): 1,283 to 2,573 s each on 32 vCPUs (AMD EPYC, Intel Xeon).", "r²SCAN+rVV10 relaxation in VASP, 2 runs (40 atoms): 799 to 1,286 s each on 32 vCPUs (AMD EPYC, Intel Xeon).", "PBEsol permittivity and Born charges by perturbation theory in VASP, 2 runs (40 atoms): 1,496 to 2,281 s each on 32 vCPUs (AMD EPYC).", "r²SCAN+rVV10 forces on displaced atoms in VASP, 8 runs (40 atoms): 562 to 1,470 s each on 32 vCPUs (AMD EPYC, Intel Xeon).", "r²SCAN+rVV10 relaxation under constant forces in VASP, 6 runs (40 atoms): 761 to 1,574 s each on 32 vCPUs (AMD EPYC).", "r²SCAN+rVV10 levels on a fine mesh in VASP (40 atoms): 1,202 s on 32 vCPUs (AMD EPYC).", "PBEsol relaxation under constant forces in VASP, 2 runs (40 atoms): 505 to 663 s each on 32 vCPUs (AMD EPYC, Intel Xeon).", "PBEsol levels on a fine mesh in VASP, 2 runs (40 atoms): 431 to 593 s each on 32 vCPUs (AMD EPYC, Intel Xeon).", "LDA relaxation in VASP (40 atoms): 576 s on 32 vCPUs (AMD EPYC).", "LDA forces on displaced atoms in VASP, 3 runs (40 atoms): 1,285 to 2,132 s each on 32 vCPUs (AMD EPYC).", "LDA permittivity and Born charges by perturbation theory in VASP (40 atoms): 2,057 s on 32 vCPUs (AMD EPYC).", "LDA relaxation under constant forces in VASP, 2 runs (40 atoms): 575 to 595 s each on 32 vCPUs (AMD EPYC).", "LDA levels on a fine mesh in VASP (40 atoms): 507 s on 32 vCPUs (AMD EPYC).", "HSE06 single point in VASP, 3 runs (20 to 40 atoms): 255 to 1,236 s each on 32 vCPUs (AMD EPYC).", "dielectric-dependent hybrid single point in VASP (40 atoms): 1,044 s on 32 vCPUs (Intel Xeon).", "PBEsol relaxation in VASP, 6 runs (20 atoms): 97 to 380 s each on 16 vCPUs (AMD EPYC, Intel Xeon).", "PBEsol forces on displaced atoms in VASP, 4 runs (20 atoms): 868 to 1,289 s each on 16 vCPUs (AMD EPYC, Intel Xeon).", "r²SCAN+rVV10 relaxation in VASP, 3 runs (20 atoms): 293 to 1,237 s each on 16 vCPUs (AMD EPYC).", "PBEsol permittivity and Born charges by perturbation theory in VASP, 2 runs (20 atoms): 805 to 1,308 s each on 16 vCPUs (AMD EPYC).", "r²SCAN+rVV10 forces on displaced atoms in VASP, 5 runs (20 atoms): 537 to 840 s each on 16 vCPUs (AMD EPYC).", "LDA relaxation in VASP, 2 runs (20 atoms): 229 to 856 s each on 16 vCPUs (AMD EPYC).", "LDA forces on displaced atoms in VASP, 3 runs (20 atoms): 135 to 360 s each on 16 vCPUs (AMD EPYC).", "PBEsol levels on a fine mesh in VASP, 2 runs (20 atoms): 130 to 176 s each on 16 vCPUs (AMD EPYC)."]}